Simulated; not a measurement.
{"formula": "Cs2Zr(AsO4)2", "space_group": "P-3", "property": "Bader charges", "method": {"name": "r²SCAN, with Bader's analysis of the density", "program": "our DFT code", "known_error": "In our tests on over 100 crystals, our DFT code's and VASP's mean charges of an element differed by 0.01 e in the median, and by about 0.3 e at most, in perchlorates, where our DFT code's match a calculation with all the electrons."}, "notes": ["A Bader charge is not an oxidation state: in a salt it's usually smaller, and in an alloy it also counts how the atoms share the space.", "Our own script averages the atoms' charges, and gives any maximum of the density on a bond between two like atoms of a non-metal or metalloid to those atoms.", "The remaining notes are on the crystal's structure and ground state.", "The gap in r²SCAN is typically 20 to 30% too narrow, by our tests."], "structure": {"cell": {"a": 5.496, "c": 9.89}, "sites": [["Cs", "2d", "1/3", "2/3", 0.3512], ["Zr", "1a", 0, 0, 0], ["As", "2d", "1/3", "2/3", 0.8222], ["O", "2d", "1/3", "2/3", 0.654], ["O", "6g", 0.0886, 0.3449, 0.8784]], "relaxed_in": "r²SCAN", "starting_structure": "a guess, made by putting other elements into another crystal's structure, and relaxing or resizing it with learned potentials"}, "values": {"mean_charges_e": {"Cs": 0.89, "Zr": 2.79, "As": 2.85, "O": -1.28}, "mean_basin_volumes_Å3": {"Cs": 36.4, "Zr": 10.1, "As": 7.6, "O": 17.6}}, "ground_state": {"method": "r²SCAN", "program": "our DFT code", "energy_above_hull_meV_per_atom": 0, "magnetic_order": "none"}, "notes_on_the_results": {"notes": ["The basins leave out 8% of the cell, where the density is under 0.001 electrons per bohr³."]}, "run_times": {"this_property": ["Our DFT code, r²SCAN single point with Bader charges (13 atoms, 196 k-points): 29 s on 4 vCPUs (Intel Xeon)."]}}